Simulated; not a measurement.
{"series": "Wet etching by HF₂⁻, with 3 further water molecules: Si–Si bonds of a centre with F in cages cut from silicon", "what_changes": "the site", "about": "These values are gathered from the members' own records, and the series may have further members that aren't given here. A pair of members is compared in the methods that have both. The methods disagree on it if two put it in opposite orders, each by more than any stated margin, and it's otherwise too close to tell if one is within that margin. Signs are counted likewise. A percentage is null where the mean size is within the margin. Agreement between methods doesn't show that they're right.", "quantities": [{"quantity": "the free-energy barrier at 25 °C, in kJ/mol, as the largest rise from the separate reactants, their complex or an intermediate", "methods_and_checks": ["Each cluster is a free molecule, whose name gives the bond that breaks after a dash, or as atoms 1 and 2 of its SMILES, and one step's rate isn't a film's etch rate. The functionals' values are def2-TZVPD single points by PySCF 2.15.1, in SMD water unless another continuum is named, on B3LYP-D4's structures, which a learned potential proposed, and with B3LYP-D4's vibrations. Any CCSD(T) is Psi4 1.11's DLPNO, with MP2's correction to the basis limit and ωB97M-V's solvation. The separate reactants are the cluster alone, and the etchant with its waters, each at 1 mol/L but for water, which is pure. Every method's barrier is along the path whose top is the lowest found by ωB97M-V, though it may start from a minimum beside that path, and every method's highest free energy is on that same path, which needn't be the lowest by the other methods. These calculations missed their check against measurements. ωB97M-V's barriers are 13 kJ/mol (17%) off on average for molecules in water, and order 49 of 53 clearly different pairs rightly, but its differences are about as far off as the measured ones are large. Against films' etch rates it's 27 kJ/mol (30%) off for Si, Ge and their compounds, and 44 (54%) too low for metals' oxides. It orders only 24 of 35 clear pairs of films rightly, and wrongly makes nitride faster than silica in dilute HF, and Ge slower than Si in H₂O₂."], "members": [{"member": "SiF–Si at a corner of a ten-atom cage cut from silicon and capped with H, as on a (111) face", "note": "Associative.", "ωB97M-V": 93.9, "PBE0-D3(BJ)": 96.0, "r²SCAN-D4": 87.1, "LC-ωPBE-D3(BJ)": 113.7, "ωB97M-V in C-PCM": 92.8}, {"member": "SiF₂–Si on an edge of a ten-atom cage cut from silicon and capped with H, as on a (100) face", "note": "Associative. Its record lists a doubt.", "ωB97M-V": 45.6, "PBE0-D3(BJ)": 59.7, "r²SCAN-D4": 47.1, "LC-ωPBE-D3(BJ)": 81.3, "ωB97M-V in C-PCM": 44.3}, {"member": "SiF–Si across the dimer of a nine-atom cage cut from Si(100) and capped with H", "note": "Associative.", "ωB97M-V": 67.9, "PBE0-D3(BJ)": 74.2, "r²SCAN-D4": 52.8, "LC-ωPBE-D3(BJ)": 86.7, "ωB97M-V in C-PCM": 60.4}, {"member": "SiF–Si under the dimer of a nine-atom cage cut from Si(100) and capped with H", "note": "Associative. Its record lists a doubt.", "ωB97M-V": 75.1, "PBE0-D3(BJ)": 91.1, "LC-ωPBE-D3(BJ)": 111.7, "ωB97M-V in C-PCM": 71.4}]}, {"quantity": "the path's highest free energy above the separate reactants at 25 °C, in kJ/mol", "methods_and_checks": ["Each cluster is a free molecule, whose name gives the bond that breaks after a dash, or as atoms 1 and 2 of its SMILES, and one step's rate isn't a film's etch rate. The functionals' values are def2-TZVPD single points by PySCF 2.15.1, in SMD water unless another continuum is named, on B3LYP-D4's structures, which a learned potential proposed, and with B3LYP-D4's vibrations. Any CCSD(T) is Psi4 1.11's DLPNO, with MP2's correction to the basis limit and ωB97M-V's solvation. The separate reactants are the cluster alone, and the etchant with its waters, each at 1 mol/L but for water, which is pure. Every method's barrier is along the path whose top is the lowest found by ωB97M-V, though it may start from a minimum beside that path, and every method's highest free energy is on that same path, which needn't be the lowest by the other methods. These calculations missed their check against measurements. ωB97M-V's barriers are 13 kJ/mol (17%) off on average for molecules in water, and order 49 of 53 clearly different pairs rightly, but its differences are about as far off as the measured ones are large. Against films' etch rates it's 27 kJ/mol (30%) off for Si, Ge and their compounds, and 44 (54%) too low for metals' oxides. It orders only 24 of 35 clear pairs of films rightly, and wrongly makes nitride faster than silica in dilute HF, and Ge slower than Si in H₂O₂."], "members": [{"member": "SiF–Si at a corner of a ten-atom cage cut from silicon and capped with H, as on a (111) face", "ωB97M-V": 93.9, "PBE0-D3(BJ)": 96.0, "r²SCAN-D4": 87.1, "LC-ωPBE-D3(BJ)": 113.7, "ωB97M-V in C-PCM": 92.8}, {"member": "SiF₂–Si on an edge of a ten-atom cage cut from silicon and capped with H, as on a (100) face", "ωB97M-V": 45.6, "PBE0-D3(BJ)": 59.7, "r²SCAN-D4": 47.1, "LC-ωPBE-D3(BJ)": 81.3, "ωB97M-V in C-PCM": 44.3}, {"member": "SiF–Si across the dimer of a nine-atom cage cut from Si(100) and capped with H", "ωB97M-V": 67.9, "PBE0-D3(BJ)": 74.2, "r²SCAN-D4": 52.8, "LC-ωPBE-D3(BJ)": 86.7, "ωB97M-V in C-PCM": 60.4}, {"member": "SiF–Si under the dimer of a nine-atom cage cut from Si(100) and capped with H", "ωB97M-V": 75.1, "PBE0-D3(BJ)": 91.1, "LC-ωPBE-D3(BJ)": 111.7, "ωB97M-V in C-PCM": 71.4}]}]}